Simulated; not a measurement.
{"reaction": "Ru(C6H6)(chd) + H → Ru(cyclo[CH2CHCHCHCHCH])(C6H6) + H2", "what": "Abstraction in the gas: H takes H from C.", "abbreviations": {"chd": "1,3-cyclohexadiene, C6H8", "C6H6": "benzene, C6H6"}, "about": "One reaction of two uncharged molecules in the gas. The first is a precursor for atomic layer or chemical vapour deposition, a fragment of one or the product of its earlier exchanges, and the other a co-reactant, etchant, by-product or radical that it may meet. Such reactions run where doses overlap, and are only analogues of those on a surface. The reaction was listed by rule, so the same pair may react faster in another way, and its molecules may never have been made. Each is taken as a monomer, though some, such as BH3 and many of Al's, dimerise. Formulas show which atoms are joined, and no multiple bonds.", "method": {"program": "PySCF 2.15.1, in Gaussian basis sets with density fitting. Elements beyond Kr have scalar-relativistic core potentials, and lighter ones no relativity.", "search": "The learned potential OrbMol-v2 searched each molecule's shapes, conformers and spins. It sought the path from random guesses with the bonds half made, and by drawing the free molecules together, and followed each saddle down on both sides. Isomers of one complex are taken to interconvert freely.", "structures": "The lowest few forms of each molecule and the lowest path's saddles were relaxed in ωB97X-D3(BJ), in def2-TZVP with def2-SVP on C and H. So were that path's intermediates, and the reactants' complex and the deepest one where the potential binds them by over 34 kJ/mol, in one whole spin. That functional also gave the harmonic vibrations (by finite differences), the dipoles, the Mayer bond orders and the Hirshfeld charges, whose free atoms are spherical, spin-restricted Hartree–Fock ones.", "energies": "Single points on those structures in def2-TZVPD, with no counterpoise correction. ωB97M-V is the main method, and each molecule has the spin that is lowest in it. Open shells are unrestricted, and so is a singlet saddle, pair's complex or molecule with a partly filled d shell, where ωB97X-D3(BJ) finds that lower. Those states were tested for stability only in that functional, from which the others start. The d⁰ molecules of Cr, Ru and Os were tested too, unless a doubt says otherwise, but are taken as open shells only where all four functionals prefer that by 8 kJ/mol or more, since exact exchange favours it. Other singlet molecules are restricted and untested. r²SCAN has no exact exchange, and usually puts barriers too low. Spin–orbit coupling is left out, but for the levels of free O, OH and halogen atoms, which are from separate first-order PBE0 runs in our DFT code.", "thermal_terms": "Ideal gases at 1 bar, of rigid rotors with unscaled harmonic vibrations, each in one conformer. The entropy of modes under about 100 cm⁻¹ is damped by Grimme's formula. All the methods share these terms.", "rates": "Transition-state theory from the free reactants over each saddle, with Eckart's tunnelling. That is in series with their meeting, as hard spheres 5 Å across, and with the products' parting, by detailed balance with such a meeting (or for a single product, with its falling apart at kT/h). They're forward rates, in the limit of high pressure, with any complex in a steady state. An error of 10 kJ/mol changes one eightfold at 300 °C. The shared entropies' error can be tenfold too, and isn't in the spread."}, "known_errors": ["Against measurements on small molecules, ωB97M-V missed three of our five marks. Its reaction enthalpies are off by 7 kJ/mol on average (8%) in 27 cases with no transition metal, which passed, and by 20 (24%) in 14 with one, which missed. Its 16 rates of abstraction are off threefold on average, which passed. Its 12 other rates are off twentyfold, and their changes between like cases by 106%, which missed. The worst are its only two of transition metals: Ti(NMe2)4 with NH3 is ten million times too slow, for no known reason, and Fe(CO)4 with H2, which changes spin, 20,000 times too fast. Its 20 activation energies are off by 7 kJ/mol (42%), which missed. In that order CCSD(T), which lacks that Ti case, is off by 6%, 16%, elevenfold, eightfold and 21%. Four more cases have no calculated rate. Nearly all the rates are of silanes and germanes, and none is of Mo, W, Ru, Rh or Ir, nor of an exchange between centres, a silylation, an addition to an oxo or a transfer of O.", "In 47 random cases with a rate, most of them small, a separate search from other random starts gave one over ten times higher in 1 (2%), by 300,000 times, and over ten times lower in 2.", "DFT refines only the potential's lowest saddle for a stage, unless that fails. "], "molecules": {"Ru(C6H6)(chd)": {"spin": "singlet", "reacting_bonds": ["C–H 1.10 Å, order 0.94"], "charges_e": ["Ru +0.32", "C -0.08"], "dipole_D": 2.07, "symmetry_number": 1}, "H": {"spin": "doublet", "dipole_D": 0.0, "symmetry_number": 1}, "Ru(cyclo[CH2CHCHCHCHCH])(C6H6)": {"spin": "doublet", "charges_e": ["Ru +0.29"], "dipole_D": 1.59, "symmetry_number": 1}, "H2": {"spin": "singlet", "reacting_bonds": ["H–H 0.76 Å, order 1.00"], "dipole_D": 0.0, "symmetry_number": 2}}, "reaction_enthalpy_at_298_K_kJ_mol": {"ωB97M-V": -78.2, "PW6B95-D3(BJ)": -84.4, "PBE0-D3(BJ)": -67.6, "r²SCAN-D4": -84.8, "range": "17.2 kJ/mol, 22% of their mean size", "signs": "agree"}, "of_which_zero_point_kJ_mol": -9.9, "reaction_entropy_at_298_K_J_mol_K": 22.5, "ωB97M-V_reaction_free_energy_at_1_bar_kJ_mol": {"100 °C": -86.6, "200 °C": -89.1, "300 °C": -91.6, "400 °C": -94.2}, "paths": [{"whole_spin": "doublet", "tries": 208, "path": "The lowest found. A lower one may exist.", "stages": [{"saddle_between": "the reactants' complex and the products' complex, by descents on the potential, whose saddle is like this one", "imaginary_mode_cm-1": "1202i", "enthalpy_over_the_free_reactants_at_298_K_kJ_mol": {"ωB97M-V": 12.5, "PW6B95-D3(BJ)": 3.4, "PBE0-D3(BJ)": -0.4, "r²SCAN-D4": -16.5, "range": "29.0 kJ/mol, 354% of their mean size", "signs": "differ"}, "of_which_zero_point_kJ_mol": -6.2, "entropy_at_298_K_J_mol_K": -104.4, "parting": ["C–H 1.29 Å, order 0.55"], "forming": ["H–H 1.00 Å, order 0.40"], "charge_on_the_first_reactants_atoms_e": 0.05, "spin_on_them": 0.54, "structure_Å": "Ru 0.00 0.00 0.00; C 0.51 -1.55 1.35; H 1.55 -1.82 1.55; C -0.14 -0.49 2.05; H 0.36 0.09 2.82; C -1.46 -0.21 1.55; H -1.94 0.70 1.93; C -2.42 -1.37 1.29; H -3.32 -1.00 0.78; H -2.76 -1.82 2.24; C -1.72 -2.41 0.43; H -1.96 -3.46 0.66; H -2.21 -2.30 -0.76; C -0.26 -2.10 0.26; H 0.28 -2.78 -0.41; C 1.33 0.13 -1.74; H 2.02 -0.63 -2.10; C -0.02 0.14 -2.20; H -0.36 -0.63 -2.90; C -0.94 1.07 -1.67; H -1.99 1.03 -1.98; C -0.50 2.01 -0.69; H -1.23 2.69 -0.23; C 0.85 2.04 -0.27; H 1.17 2.76 0.49; C 1.77 1.08 -0.77; H 2.80 1.06 -0.41; H -2.60 -2.14 -1.66"}]}], "rates": {"°C": [100, 200, 300, 400], "log10_rate_constant_cm3_per_molecule_and_s": {"ωB97M-V": [-13.2, -12.8, -12.5, -12.2], "PW6B95-D3(BJ)": [-12.0, -11.8, -11.7, -11.5], "PBE0-D3(BJ)": [-11.6, -11.5, -11.4, -11.3], "r²SCAN-D4": [-9.6, -9.9, -10.0, -10.1], "range": [3.6, 2.9, 2.5, 2.1]}, "ωB97M-V_log10_chance_per_collision": [-4.6, -4.2, -3.9, -3.7], "ωB97M-V_limited_at_300_°C_by": "a saddle", "ωB97M-V_tunnelling_factor_at_the_highest_saddle": [2.4, 1.7, 1.5, 1.3]}, "run_times": ["search over shapes, conformers and spins, with the learned potential OrbMol-v2, 2 runs (26 to 27 atoms): 127 to 185 s each on 16 vCPUs (AMD EPYC, Intel Xeon).", "ωB97X-D3(BJ) relaxations and vibrations, and single points in four functionals, in PySCF, 2 runs (26 to 27 atoms): 5,092 to 7,426 s each on 8 vCPUs (AMD EPYC).", "ωB97X-D3(BJ) relaxations and vibrations, and single points in four functionals, in PySCF, 2 runs (1 to 2 atoms): 3 to 8 s each on 4 vCPUs (AMD EPYC).", "search over shapes, conformers and spins, with the learned potential OrbMol-v2 (2 atoms): 12 s on 4 vCPUs (Intel Xeon).", "search for a reaction's path, with the learned potential OrbMol-v2, 2 runs (28 atoms): 1,158 to 1,195 s each on 16 vCPUs (AMD EPYC).", "ωB97X-D3(BJ) saddle search and vibrations, and single points in four functionals, in PySCF (28 atoms): 6,388 s on 8 vCPUs (AMD EPYC).", "ωB97X-D3(BJ) relaxation of a complex, its vibrations, and single points in four functionals, in PySCF (28 atoms): 9,265 s on 8 vCPUs (AMD EPYC)."]}